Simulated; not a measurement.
{"property": "energy of slip along a plane", "host": "GaP", "host_structure": "zinc-blende", "slip": "slip by 1/2[1 -1 0] on (1 1 1), in the shuffle set", "condition": "2×10²⁰ free electrons per cm³", "series": ["The slip by 1/2[1 -1 0] on (1 1 1), in the shuffle set in zinc-blende GaP, by free carriers"], "definition": "It's the generalised stacking-fault energy: the excess over the perfect crystal, for each unit of area, as the crystal above a plane slips on that below. Its highest value is the unstable fault energy, and isn't a dislocation's Peierls barrier. On the straight path the atoms and the cell relax only along the normal. Its second half mirrors its first. On the free path they also relax sideways, at right angles to the vector. No atom relaxes along the vector, and the plane keeps its smallest cell, so a lower route may exist. The carriers have a uniform background of opposite charge in place of dopants, in the neutral crystal's lattice. The smearing weakens their binding, and a deep level can draw only on the carriers of this short cell.", "method": "r²SCAN, with plane waves and PAW, in a leaning periodic cell of 14 atoms with no vacuum, and one slip plane in its 22 Å. The learned potential PET-MAD mapped 143 shifts, up to 1.4 Å to either side of the straight path, in the unstrained neutral crystal. Its lowest route gave the free path's starts. The plane waves faded out smoothly about a cutoff of 360 eV, with Gaussian smearing of 0.1 eV, and energies are taken to zero width. It was relaxed on 10×10×1 k-points, and its energy is on 21×21×2. The DFT code's search for lower electronic states ran on each final structure, and included magnetic ones. HSE06, PBEsol and LDA repeated the highest points as single points on r²SCAN's structures, at 300, 300 and 300 eV. The structures were scaled by 0.998 for PBEsol and 0.989 for LDA, which brings the pure host to that functional's own volume. HSE06 took the coarser mesh, and its energies add r²SCAN's change from that to the finer one. There is no spin–orbit coupling, and no vibration or temperature. Neighbours are listed out to 2.88 Å, or to 1.22 times the nearest one's distance if that is more.", "known_errors": "The energy of slip hasn't been checked against measurements. Cells half as long again moved six curves' tops by 0.3% on average. A search on a wider grid, with about four times the points, found no lower unbroken path for any of 20 curves drawn at random. The effect of strain or of carriers hasn't been checked against measurements.", "geometry_r2SCAN": {"vector_in_the_printed_cells_ang": [1.928, -3.339, 0.0], "its_length_ang": 3.855, "gap_between_the_atomic_planes_ang": 2.361}, "straight_path": {"highest_energy_mJ_per_m2": {"r2SCAN": 1508, "HSE06": 1503, "PBEsol": 1313, "LDA": 1368}, "agreement": "The methods agree on the sign. They span 195, or 14% of their mean size.", "its_share_of_the_vector": 0.5, "steepest_slope_r2SCAN_GPa": 13.02, "curve_r2SCAN": {"share_of_the_vector": [0.071, 0.143, 0.214, 0.286, 0.357, 0.429, 0.5], "energy_mJ_per_m2": [46.3, 183, 409, 716, 1070, 1379, 1508], "restoring_stress_GPa": [3.36, 6.6, 9.8, 12.37, 12.78, 8.72, 0.0], "expansion_along_the_normal_ang": [0.01, 0.02, 0.01, 0.02, 0.04, 0.07, 0.09], "shortest_distance_across_the_plane_ang": ["Ga–P 2.37", "Ga–P 2.39", "Ga–P 2.44", "Ga–P 2.51", "Ga–P 2.63", "Ga–P 2.79", "Ga–P 2.98"]}, "at_the_highest_point_r2SCAN": {"on_the_coarser_mesh_mJ_per_m2": 1504, "nearest_inequivalent_atoms": [{"element": "Ga", "height_ang": -4.35, "neighbours_ang": "3 P at 2.362, 1 P at 2.372", "bader_charge_e": 0.9}, {"element": "P", "height_ang": -1.98, "neighbours_ang": "1 Ga at 2.372, 3 Ga at 2.380", "bader_charge_e": -0.86}, {"element": "Ga", "height_ang": -1.13, "neighbours_ang": "3 P at 2.380", "bader_charge_e": 0.92}, {"element": "P", "height_ang": 1.13, "neighbours_ang": "3 Ga at 2.390", "bader_charge_e": -0.97}, {"element": "Ga", "height_ang": 2.0, "neighbours_ang": "1 P at 2.375, 3 P at 2.390", "bader_charge_e": 0.9}, {"element": "P", "height_ang": 4.38, "neighbours_ang": "3 Ga at 2.358, 1 Ga at 2.375", "bader_charge_e": -0.91}], "cell_ang": [[3.855, 0.0, 0.0], [1.928, 3.339, 0.0], [-0.964, -0.556, 22.123]], "atoms_ang": ["P 0.000 0.000 1.135", "Ga 1.928 1.113 1.922", "P 1.928 1.113 4.287", "Ga 3.855 2.226 5.078", "P 3.855 2.226 7.450", "Ga 0.000 0.000 8.292", "P 2.891 1.669 10.558", "Ga 4.819 2.782 11.430", "P 4.819 2.782 13.805", "Ga 0.964 0.556 14.584", "P 0.964 0.556 16.955", "Ga 2.891 1.669 17.739", "P 2.891 1.669 20.107", "Ga 4.819 2.782 20.893"]}}, "free_path": {"highest_energy_mJ_per_m2": {"r2SCAN": 1388, "HSE06": 1386, "PBEsol": 1192, "LDA": 1241}, "agreement": "The methods agree on the sign. They span 196, or 15% of their mean size.", "its_share_of_the_vector": 0.5, "curve_r2SCAN": {"share_of_the_vector": [0.071, 0.143, 0.214, 0.286, 0.357, 0.429, 0.5, 0.571, 0.643, 0.714, 0.786, 0.857, 0.929], "energy_mJ_per_m2": [46.1, 181, 398, 689, 1011, 1280, 1388, 1280, 1011, 689, 398, 181, 46.1], "restoring_stress_GPa": [3.34, 6.44, 9.37, 11.52, 11.43, 7.4, 0.0, -7.4, -11.42, -11.52, -9.37, -6.44, -3.34], "expansion_along_the_normal_ang": [0.01, 0.02, 0.01, 0.0, 0.0, 0.0, 0.0, 0.0, 0.0, 0.0, 0.01, 0.02, 0.01], "move_to_the_side_ang": [-0.02, -0.09, -0.16, -0.25, -0.36, -0.49, -0.54, -0.49, -0.36, -0.25, -0.16, -0.09, -0.02], "shortest_distance_across_the_plane_ang": ["Ga–P 2.37", "Ga–P 2.39", "Ga–P 2.43", "Ga–P 2.50", "Ga–P 2.61", "Ga–P 2.76", "Ga–P 2.94", "Ga–P 2.76", "Ga–P 2.61", "Ga–P 2.50", "Ga–P 2.43", "Ga–P 2.39", "Ga–P 2.37"]}, "at_the_highest_point_r2SCAN": {"on_the_coarser_mesh_mJ_per_m2": 1385, "nearest_inequivalent_atoms": [{"element": "Ga", "height_ang": -4.29, "neighbours_ang": "2 P at 2.361, 2 P at 2.367", "bader_charge_e": 0.9}, {"element": "P", "height_ang": -1.93, "neighbours_ang": "1 Ga at 2.339, 1 Ga at 2.368, 2 Ga at 2.396", "bader_charge_e": -0.86}, {"element": "Ga", "height_ang": -1.09, "neighbours_ang": "1 P at 2.339, 2 P at 2.396", "bader_charge_e": 0.92}, {"element": "P", "height_ang": 1.09, "neighbours_ang": "1 Ga at 2.359, 2 Ga at 2.414", "bader_charge_e": -0.98}, {"element": "Ga", "height_ang": 1.98, "neighbours_ang": "1 P at 2.359, 1 P at 2.371, 2 P at 2.414", "bader_charge_e": 0.9}, {"element": "P", "height_ang": 4.35, "neighbours_ang": "3 Ga at 2.358, 1 Ga at 2.371", "bader_charge_e": -0.92}], "cell_ang": [[3.855, 0.0, 0.0], [1.928, 3.339, 0.0], [-1.434, -0.828, 22.037]], "atoms_ang": ["P 0.151 0.087 1.183", "Ga 2.079 1.200 1.970", "P 2.093 1.208 4.334", "Ga 4.023 2.323 5.127", "P 3.889 2.245 7.489", "Ga -0.002 -0.001 8.323", "P 2.571 1.485 10.512", "Ga 4.465 2.578 11.397", "P 4.505 2.601 13.768", "Ga 0.648 0.374 14.548", "P 0.649 0.375 16.918", "Ga 2.577 1.488 17.702", "P 2.573 1.486 20.069", "Ga 4.501 2.599 20.855"]}}, "perfect_crystal_r2SCAN": {"space_group": "F-43m (216)", "unstrained_cell_to_which_the_indices_refer": {"a_ang": 5.452, "b_ang": 5.452, "c_ang": 5.452, "alpha": 90.0, "beta": 90.0, "gamma": 90.0}, "bulk_modulus_at_fixed_shape_and_sites_GPa": 88, "unstrained_gap_eV": 1.85, "atoms": [{"element": "P", "neighbours_ang": "4 Ga at 2.361", "bader_charge_e": -0.93}, {"element": "Ga", "neighbours_ang": "4 P at 2.361", "bader_charge_e": 0.92}]}, "run_times": ["r²SCAN relaxation of the perfect crystal, in the DFT code (2 atoms): 7 s on 8 vCPUs (AMD EPYC).", "a search of paths of slip on the learned potential PET-MAD (8 atoms): 24 s on 16 vCPUs (AMD EPYC).", "r²SCAN single points of the perfect crystal, in the DFT code (14 atoms): 192 s on 8 vCPUs (Intel Xeon).", "r²SCAN relaxations and single points along a slip, in the DFT code, 3 runs (14 atoms): 151 to 3,187 s each on 16 vCPUs (AMD EPYC 9755, Intel Xeon, Intel Xeon Platinum 8488C).", "HSE06 single points on r²SCAN's structures, in the DFT code (14 atoms): 253 s on 16 vCPUs (Intel Xeon).", "PBEsol search for the perfect crystal's volume, in the DFT code (2 atoms): 5 s on 8 vCPUs (AMD EPYC).", "PBEsol single points on r²SCAN's structures, in the DFT code (14 atoms): 155 s on 16 vCPUs (AMD EPYC 9755).", "LDA search for the perfect crystal's volume, in the DFT code (2 atoms): 5 s on 8 vCPUs (AMD EPYC).", "LDA single points on r²SCAN's structures, in the DFT code (14 atoms): 119 s on 16 vCPUs (Intel Xeon 6975P-C)."]}